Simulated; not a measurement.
{"property": "nucleation of a metal on a surface: a small cluster, flat against heaped", "metal": "Rh", "atoms": 2, "substrate": "bare WC(0001), ending in W", "series": ["Rh clusters on bare WC(0001), ending in W, by the number of atoms", "Clusters of 2 atoms on bare WC(0001), ending in W, by the metal", "Clusters of 2 Rh atoms, by the substrate"], "slab": "The slab was cut from the bulk crystal, with 7 atomic layers, and W outermost on both sides. The lowest 3 are held at the bulk's places. Its cell has 84 atoms.", "method": "Plane-wave PAW DFT, with a dipole correction, a 3×3 k-mesh and 0.15 eV of Gaussian smearing, from which the energies are extrapolated to none. r²SCAN+rVV10 (cutoff 450 eV) chose the structures. RPBE (420 eV) and PBEsol (420 eV) relaxed those again wherever they give a value, with no wider search. All are on r²SCAN+rVV10's lattice. In the DFT code each final energy had a search for lower electronic states with collinear spins, which doesn't try every magnetic order. There is no spin–orbit, zero-point or thermal term, and no vibrations were calculated. The free atom is in each method's lowest state, which needn't be the real atom's.", "search": "The learned potentials PET-MAD-S v1.6.0 and PET-OMat-S v1.0.0 (with D3) and a third one relaxed 350 random, grown and altered starts, and any that split or came within 4.3 Å of its periodic image was dropped. r²SCAN+rVV10 at 450 eV on a 2×2 k-mesh shifted off Γ began to relax 10 of their low structures, and went on with 3, of which 1 had the full settings. A potential also chose some of the relaxations' steps, but every structure here ends on DFT's own forces (at most 0.06 eV/Å, or 0.08 in the other relaxed methods).", "definitions": "A cluster is heaped if an atom sits on top of others, or stands over 1.2 Å above one and clearly further from the slab, so an upright one counts. Any other is called flat, and can be tilted, puckered or even three-dimensional. Either may be a saddle. One under which a bond of the slab has parted counts apart, as reacted. Reactions, alloying and defects weren't searched for. But for their difference, the energies are of the lower of flat and heaped, and a positive binding is a gain.", "known_errors": "This method missed our own marks against measurements. In r²SCAN+rVV10, dimers' binding on metals had a median error of 47% (0.09 eV; always guessing the measured median gives 34%), too strong in 6 of 14, with the right sign in 10 of 11 changes over 0.1 eV. Lone atoms' binding, nearly all on metals, had a median error of 26% (0.53 eV; always guessing the measured median gives 15%), too strong in 21 of 26, with the right sign in 48 of 62 changes over 0.1 eV. Whether the flat cluster of six is the lower gave the observed wetting in 50 of 59 pairs, and wrongly said 'wets' in 9 and 'does not wet' in 0, while guessing that metals alone are wetted gets 50. No nitride, silica or passivated face was among these. A search of twice the effort from another seed, on 25 random pairs of this sort, ended over 0.1 eV lower for 8 of 129 structures and as much higher for 1 (by at most 1.2 eV, or 11% of that one's binding against free atoms). It found 6 forms that the first hadn't, and missed 3. With a denser mesh (and a metal one layer thicker) or a wider sheet, the binding per atom of 12 clusters of four against free atoms moved by at most 0.09 eV (2%). Heaped less flat moved by at most 0.11 eV (10% of its mean size), but for one case whose new search missed the lowest heap, by 2.0 eV.", "energies_eV": {"binding per atom, against lone adatoms": {"r²SCAN+rVV10": 0.05, "RPBE": 0.01, "PBEsol": 0.05}, "binding of the last atom, against a lone adatom": {"r²SCAN+rVV10": 0.1, "RPBE": 0.03, "PBEsol": 0.09}, "energy per atom over the bulk metal": {"r²SCAN+rVV10": -0.13, "RPBE": -0.36, "PBEsol": -0.11}, "binding per atom, against free atoms": {"r²SCAN+rVV10": 5.92, "RPBE": 5.35, "PBEsol": 6.78}}, "agreement_on_the_sign": {"binding per atom, against lone adatoms": "too close to tell, as a value is within 0.04 eV of zero"}, "forms_not_found": {"heaped": "Of the heaped structures that r²SCAN+rVV10 followed, 2 became flat."}, "structures_in_r²SCAN+rVV10": {"surface_cell_ang": [[10.07, 0.0], [-5.04, 8.72]], "flat": {"shape": "a line", "raised_atoms": 0, "distances_between_neighbours_ang": [2.88], "each_atom's_nearest_in_the_slab_ang": ["W 2.46, W 2.54, W 2.55", "W 2.46, W 2.54, W 2.55"], "heights_over_the_clean_slab's_highest_atom_but_H_ang": [1.88, 1.88], "largest_move_of_a_slab_atom_but_H_ang": 0.07, "bader_charge_e": -1.23, "atoms'_Hirshfeld_moments_muB": [0.3, 0.3], "moment_of_the_cell_muB": 1.1, "work_function_eV": 4.31, "binding_within_the_cluster_lifted_off_and_frozen_eV": 1.6, "binding_of_that_frozen_cluster_to_the_slab_eV": 10.25, "distance_to_its_periodic_image_ang": 7.7, "atoms_from_its_middle_ang": ["Rh 1.25 -0.72 0.00", "Rh -1.25 0.72 0.00"], "nearest_slab_atoms_ang": ["W -0.45 2.15 -1.84", "W 2.08 0.68 -1.84", "W -0.50 -0.86 -1.85", "W 2.05 -2.29 -1.85", "W -3.00 0.63 -1.85", "C -1.31 0.64 -3.22", "C 1.21 -0.81 -3.22"]}}, "lone_adatom": {"binding_against_the_free_atom_eV": {"r²SCAN+rVV10": 5.87, "RPBE": 5.33, "PBEsol": 6.73}, "in_r²SCAN+rVV10": {"each_atom's_nearest_in_the_slab_ang": ["W 2.50, W 2.50, W 2.50"], "heights_over_the_clean_slab's_highest_atom_but_H_ang": [1.86], "largest_move_of_a_slab_atom_but_H_ang": 0.05, "bader_charge_e": -0.65, "atoms'_Hirshfeld_moments_muB": [0.4], "moment_of_the_cell_muB": 1.1, "work_function_eV": 4.6}}, "free_atom's_unpaired_electrons": {"r²SCAN+rVV10": 3.0, "RPBE": 3.0, "PBEsol": 3.0}, "bulk_metal_cohesive_energy_eV": {"r²SCAN+rVV10": 5.79, "RPBE": 4.99, "PBEsol": 6.68}, "clean_slab_in_r²SCAN+rVV10": {"work_function_eV": 5.18}, "run_times": ["relaxations with a learned potential, and not DFT, 5 runs (85 to 86 atoms): 1 to 10 s each on one shared H100.", "search for a cluster's structures on the learned potential PET-MAD-S v1.6.0, 2 runs (85 to 86 atoms): 90 to 419 s each on 8 vCPUs (AMD EPYC, Intel Xeon).", "search for a cluster's structures on the learned potential PET-OMat-S v1.0.0, 2 runs (85 to 86 atoms): 97 to 340 s each on 8 vCPUs (AMD EPYC, Intel Xeon).", "r²SCAN+rVV10 points of a first look at a cluster, in the DFT code, 5 runs (85 to 86 atoms): 142 to 898 s each on 8 vCPUs (AMD EPYC, Intel Xeon).", "r²SCAN+rVV10 points of a first look at a cluster (first steps chosen on PET-MAD-S v1.6.0, corrected to them), in the DFT code, 4 runs (85 to 86 atoms): 178 to 561 s each on 8 vCPUs (AMD EPYC).", "r²SCAN+rVV10 points of a first look at a cluster (first steps chosen on PET-OMat-S v1.0.0, corrected to them), in the DFT code, 9 runs (85 to 86 atoms): 154 to 795 s each on 8 vCPUs (AMD EPYC, Intel Xeon).", "r²SCAN+rVV10 points that relax a cluster (first steps chosen on PET-OMat-S v1.0.0, corrected to them), in the DFT code, 4 runs (85 to 86 atoms): 626 to 1,877 s each on 8 vCPUs (AMD EPYC).", "r²SCAN+rVV10 points that relax a cluster, with the search for lower states, in the DFT code, 2 runs (85 to 86 atoms): 639 to 1,061 s each on 16 vCPUs (AMD EPYC).", "RPBE points that relax a cluster, with the search for lower states, in the DFT code, 2 runs (85 to 86 atoms): 280 to 308 s each on 16 vCPUs (AMD EPYC).", "PBEsol points that relax a cluster, with the search for lower states, in the DFT code, 2 runs (85 to 86 atoms): 198 to 255 s each on 16 vCPUs (AMD EPYC).", "r²SCAN+rVV10 single points of a cluster lifted off its slab, with the search for lower states, in the DFT code (2 atoms): 883 s on 8 vCPUs (Intel Xeon).", "r²SCAN+rVV10 relaxation of a clean slab (84 atoms): 321 s on 16 vCPUs (AMD EPYC).", "test of whether clusters break a slab's bonds, on the learned potential PET-MAD-S v1.6.0 (88 atoms): 149 s on 4 vCPUs (AMD EPYC).", "test of whether clusters break a slab's bonds, on the learned potential PET-OMat-S v1.0.0 (88 atoms): 98 s on 4 vCPUs (AMD EPYC).", "drawing of a cluster's random starts, 14 runs (85 to 90 atoms): 2 to 4 s each on 4 vCPUs (AMD EPYC).", "RPBE relaxation of a clean slab, 2 runs (84 atoms): 19 to 276 s each on 16 vCPUs (AMD EPYC).", "PBEsol relaxation of a clean slab, 2 runs (84 atoms): 14 to 209 s each on 16 vCPUs (AMD EPYC).", "r²SCAN+rVV10 single point of a clean slab, with the search for lower states, in the DFT code (84 atoms): 375 s on 16 vCPUs (AMD EPYC).", "r²SCAN+rVV10 states of a free atom in the DFT code (1 atoms): 35 s on 8 vCPUs (AMD EPYC).", "r²SCAN+rVV10 relaxation of a bulk metal in the DFT code (1 atoms): 9 s on 8 vCPUs (AMD EPYC).", "RPBE single point of a clean slab, with the search for lower states, in the DFT code (84 atoms): 190 s on 16 vCPUs (AMD EPYC).", "RPBE states of a free atom in the DFT code (1 atoms): 13 s on 8 vCPUs (AMD EPYC).", "RPBE relaxation of a bulk metal in the DFT code (1 atoms): 8 s on 8 vCPUs (AMD EPYC).", "PBEsol single point of a clean slab, with the search for lower states, in the DFT code (84 atoms): 194 s on 16 vCPUs (AMD EPYC).", "PBEsol states of a free atom in the DFT code (1 atoms): 15 s on 8 vCPUs (AMD EPYC).", "PBEsol relaxation of a bulk metal in the DFT code (1 atoms): 8 s on 8 vCPUs (AMD EPYC)."]}